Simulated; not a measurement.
{"formula": "Y3P2", "space_group": "Pnma", "property": "plasma frequency and Fermi velocity", "method": {"name": "r²SCAN", "program": "The DFT code and BoltzTraP2 26.3.1", "known_error": "In our tests on 28 metals, its plasma frequencies missed the measured ones by 13% in the median and were mostly too high, most of all in the magnets Fe and FeSn, at 1.7 and 2.6 times the measured."}, "notes": ["BoltzTraP2 interpolated the bands from 902 irreducible k-points. The sums over the Fermi surface are at 300 K, without spin–orbit coupling. The plasma frequency is Drude's, unscreened. All electrons are taken to have one mean free path λ, which isn't calculated. Correlations that make electrons heavier are left out.", "These are the figures of the magnetic order that is given, and can change much with that order."], "caution": "The crystal's structure or ground state is in some doubt; see the notes after the results.", "values": {"plasma_frequency_eV": 1.55, "rms_fermi_velocity_1e5_m_per_s": 2.1, "resistivity_times_mean_free_path_1e-16_ohm_m2": 46.4, "lowest_plasma_frequency_eV": 1.14, "highest_plasma_frequency_eV": 1.96, "resistivity_times_mean_free_path_along_best_axis_1e-16_ohm_m2": 30.4, "resistivity_times_mean_free_path_along_worst_axis_1e-16_ohm_m2": 77.5}, "structure": {"cell": {"a": 10.926, "b": 3.963, "c": 10.853}, "sites": [["Y", "4c", 0.047, 0.25, 0.1326], ["Y", "4c", 0.2218, 0.25, 0.8044], ["Y", "4c", 0.3768, 0.25, 0.0621], ["P", "4c", 0.3134, 0.25, 0.4983], ["P", "4c", 0.4893, 0.25, 0.8195]], "relaxed_in": "r²SCAN", "starting_structure": "a guess, made by putting other elements into another crystal's structure, and relaxing or resizing it with learned potentials"}, "ground_state": {"method": "r²SCAN", "program": "dft", "energy_above_hull_meV_per_atom": 72, "magnetic_order": "antiferromagnetic"}, "notes_on_the_results": {"notes": ["The plasma frequency is 1.96 eV along b, 1.44 along c and 1.14 along a, with a root mean square of 1.55. On their own k-mesh, these sums have 0.49 states per eV and atom at the Fermi level.", "The resistivity times λ is 30.4 × 10⁻¹⁶ Ω m² along b, 53.0 along c and 77.5 along a, with a harmonic mean of 46.4.", "The remaining notes are on the crystal's structure and ground state.", "Only some starts reach its moments, and DFT often gives such a metal moments that the real one lacks, so this one's may not be real."]}, "run_times": {"this_property": ["r²SCAN single point with band energies, 8 runs (20 atoms, 216 k-points, spin-polarised): from 69 s (bands at 451 k-points) to 6.9 min (bands at 320 k-points) on 16 vCPUs, summing to 16 min.", "BoltzTraP2, band interpolation and Boltzmann transport, 4 runs (20 atoms, 18 bands): from 4 s (45 irreducible k-points) to 9 s (902 irreducible k-points) on 4 vCPUs (AMD EPYC), summing to 23 s.", "Together these used 4.4 vCPU-hours."]}}